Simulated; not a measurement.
{"reaction": "MoOCl4 + SiH3OSiOSiH3 → MoO(SiCl(OSiH3)2)Cl3", "site": "SiH3OSiOSiH3 stands for a twofold Si, which is a silylene. The surface is silica.", "what": "Insertion. It breaks Mo–Cl, and makes Mo–Si and Si–Cl.", "about": "In area-selective deposition, unwanted growth often starts at a few sites or flaws of the surface that should stay bare. This is one first reaction at such a site, of a precursor, a fragment of one, an inhibitor, a co-reactant or a by-product. The second reactant is a small molecule that stands for one site of a surface, and its other groups only cap the bonds that would go on into the solid. It's free in the gas, so it lacks the solid's stiffness, crowding and neighbouring sites, and a cap that bends round and binds can set a value or a trend. Each molecule is taken as a monomer, though some dimerise, as many of Al's do. The entropies and rates are those of two free molecules, so they don't give a chance of sticking to a surface. The reaction was listed by rule, so the same pair may react faster in another way, and its molecules may never have been made. A complex may be held by a cap, and needn't be the lowest. Formulas show which atoms were joined at the start, and no multiple bonds.", "method": {"program": "PySCF 2.15.1, in Gaussian basis sets with density fitting. Elements beyond Kr have scalar-relativistic core potentials, and lighter ones no relativity.", "search": "The learned potential OrbMol-v2 searched each molecule's shapes, conformers and spins. It sought the path from random guesses with the bonds half made, and by drawing the free molecules together, and followed each saddle down on both sides. Isomers of one complex are taken to interconvert freely.", "structures": "The lowest few forms of each molecule and the lowest path's saddles were relaxed in ωB97X-D3(BJ), in def2-TZVP with def2-SVP on C and H. So were that path's intermediates, and the reactants' complex and the deepest one where the potential binds them by over 34 kJ/mol, in one whole spin. That functional also gave the harmonic vibrations (by finite differences), the dipoles, the Mayer bond orders and the Hirshfeld charges, whose free atoms are spherical, spin-restricted Hartree–Fock ones.", "energies": "Single points on those structures in def2-TZVPD, with no counterpoise correction. ωB97M-V is the main method, and each molecule has the spin that is lowest in it. Open shells are unrestricted, and so is a singlet saddle, pair's complex or molecule with a partly filled d shell, where ωB97X-D3(BJ) finds that lower. Those states were tested for stability only in that functional, from which the others start. The d⁰ molecules of Cr, Ru and Os were tested too, unless a doubt says otherwise, but are taken as open shells only where all four functionals prefer that by 8 kJ/mol or more, since exact exchange favours it. Other singlet molecules are restricted and untested. r²SCAN has no exact exchange, and usually puts barriers too low. Spin–orbit coupling is left out, but for the levels of free O, OH and halogen atoms, which are from separate first-order PBE0 runs in our DFT code.", "thermal_terms": "Ideal gases at 1 bar, of rigid rotors with unscaled harmonic vibrations, each in one conformer. The entropy of modes under about 100 cm⁻¹ is damped by Grimme's formula. All the methods share these terms.", "rates": "Transition-state theory from the free reactants over each saddle, with Eckart's tunnelling. That is in series with their meeting, as hard spheres 5 Å across, and with the products' parting, by detailed balance with such a meeting (or for a single product, with its falling apart at kT/h). They're forward rates, in the limit of high pressure, with any complex in a steady state. An error of 10 kJ/mol changes one eightfold at 300 °C. The shared entropies' error can be tenfold too, and isn't in the spread."}, "known_errors": ["Against measurements on small molecules, ωB97M-V missed three of our five marks. Its reaction enthalpies are off by 7 kJ/mol on average (8%) in 27 cases with no transition metal, which passed, and by 20 (24%) in 14 with one, which missed. Its 16 rates of abstraction are off threefold on average, which passed. Its 12 other rates are off twentyfold, and their changes between like cases by 106%, which missed. The worst are its only two of transition metals: Ti(NMe2)4 with NH3 is ten million times too slow, for no known reason, and Fe(CO)4 with H2, which changes spin, 20,000 times too fast. Its 20 activation energies are off by 7 kJ/mol (42%), which missed. In that order CCSD(T), which lacks that Ti case, is off by 6%, 16%, elevenfold, eightfold and 21%. Four more cases have no calculated rate. Nearly all the rates are of silanes and germanes, and none is of Mo, W, Ru, Rh or Ir, nor of an exchange between centres, a silylation, an addition to an oxo or a transfer of O.", "In 47 random cases with a rate, most of them small, a separate search from other random starts gave one over ten times higher in 1 (2%), by 300,000 times, and over ten times lower in 2.", "DFT refines only the potential's lowest saddle for a stage, unless that fails. ", "No site's model was checked against a measurement on a surface. So a small difference between two sites may be chance."], "molecules": {"MoOCl4": {"spin": "singlet", "reacting_bonds": ["Mo–Cl 2.27 Å, order 1.09"], "charges_e": ["Mo +0.82"], "dipole_D": 0.01, "symmetry_number": 4}, "SiH3OSiOSiH3": {"spin": "singlet", "dipole_D": 1.32, "symmetry_number": 2}, "MoO(SiCl(OSiH3)2)Cl3": {"spin": "singlet", "reacting_bonds": ["Mo–Si 2.57 Å, order 0.81", "Si–Cl 2.05 Å, order 1.16"], "charges_e": ["Mo +0.70", "Si +0.37"], "dipole_D": 0.75, "symmetry_number": 1}}, "the_parted_bond_in_the_product": "Mo–Cl 3.57 Å, order 0.06", "reaction_enthalpy_at_298_K_kJ_mol": {"ωB97M-V": -225.4, "PW6B95-D3(BJ)": -219.4, "PBE0-D3(BJ)": -228.5, "r²SCAN-D4": -212.7, "range": "15.8 kJ/mol, 7% of their mean size", "signs": "agree"}, "of_which_zero_point_kJ_mol": 7.9, "reaction_entropy_at_298_K_J_mol_K": -181.4, "ωB97M-V_reaction_free_energy_at_1_bar_kJ_mol": {"100 °C": -157.0, "200 °C": -137.9, "300 °C": -118.9, "400 °C": -100.0}, "paths": [{"whole_spin": "singlet", "tries": 220, "path": "The lowest found. A lower one may exist.", "stages": [{"saddle_between": "the reactants' complex and the product, by descents in DFT", "imaginary_mode_cm-1": "126i", "enthalpy_over_the_free_reactants_at_298_K_kJ_mol": {"ωB97M-V": -50.9, "PW6B95-D3(BJ)": -59.0, "PBE0-D3(BJ)": -63.8, "r²SCAN-D4": -60.1, "range": "12.9 kJ/mol, 22% of their mean size", "signs": "agree"}, "of_which_zero_point_kJ_mol": 2.4, "entropy_at_298_K_J_mol_K": -167.8, "parting": ["Mo–Cl 2.39 Å, order 0.88"], "forming": ["Mo–Si 2.76 Å, order 0.56", "Si–Cl 2.88 Å, order 0.17"], "charge_on_the_first_reactants_atoms_e": -0.09, "structure_Å": "Mo 0.00 0.00 0.00; Cl 0.99 1.84 0.84; Cl 1.39 -1.32 1.27; Cl -0.41 -1.96 -1.31; Cl -0.81 1.20 -1.76; O -1.38 -0.21 0.88; Si 2.57 -0.54 -4.87; H 2.09 0.45 -5.86; H 4.06 -0.56 -4.85; H 2.05 -1.89 -5.17; O 2.01 -0.06 -3.38; Si 2.01 -0.50 -1.82; O 3.08 -1.71 -1.70; Si 3.64 -2.99 -0.81; H 4.60 -3.72 -1.67; H 2.51 -3.87 -0.44; H 4.33 -2.49 0.40"}], "lowest_complexes_found": [{"what": "the reactants' complex", "enthalpy_over_the_free_reactants_at_298_K_kJ_mol": {"ωB97M-V": -47.2, "PW6B95-D3(BJ)": -55.5, "PBE0-D3(BJ)": -59.4, "r²SCAN-D4": -52.0, "range": "12.2 kJ/mol, 23% of their mean size", "signs": "agree"}, "entropy_at_298_K_J_mol_K": -151.8, "parting": ["Mo–Cl 2.31 Å, order 1.05"], "forming": ["Mo–Si 2.83 Å, order 0.52", "Si–Cl 3.26 Å, order 0.00"], "charge_on_the_first_reactants_atoms_e": -0.11}]}], "rates": {"°C": [100, 200, 300, 400], "log10_rate_constant_cm3_per_molecule_and_s": {"ωB97M-V": [-9.6, -9.9, -10.6, -11.1], "PW6B95-D3(BJ)": [-9.6, -9.6, -10.0, -10.6], "PBE0-D3(BJ)": [-9.6, -9.6, -9.7, -10.2], "r²SCAN-D4": [-9.6, -9.6, -9.9, -10.5], "range": [0.0, 0.3, 0.9, 0.9]}, "ωB97M-V_log10_chance_per_collision": [0.0, -0.3, -1.0, -1.7], "ωB97M-V_limited_at_300_°C_by": "a saddle", "ωB97M-V_tunnelling_factor_at_the_highest_saddle": [1.0, 1.0, 1.0, 1.0]}, "doubts": ["Some of these results are doubtful; see the notes after them."], "notes_on_the_results": {"doubts": ["Its highest saddle lies below the free reactants in electronic energy, where transition-state theory overstates the rate."]}, "run_times": ["search over shapes, conformers and spins, with the learned potential OrbMol-v2, 3 runs (6 to 17 atoms): 31 to 95 s each on 4 vCPUs (AMD EPYC, Intel Xeon).", "ωB97X-D3(BJ) relaxations and vibrations, and single points in four functionals, in PySCF, 2 runs (6 to 11 atoms): 326 to 578 s each on 8 vCPUs (AMD EPYC).", "ωB97X-D3(BJ) relaxations and vibrations, and single points in four functionals, in PySCF (17 atoms): 5,857 s on 16 vCPUs (Intel Xeon).", "search for a reaction's path, with the learned potential OrbMol-v2 (17 atoms): 966 s on 16 vCPUs (AMD EPYC).", "ωB97X-D3(BJ) single points along a path, and a saddle search from its top, in PySCF (17 atoms): 19,952 s on 16 vCPUs (AMD EPYC).", "ωB97X-D3(BJ) relaxation of a complex, its vibrations, and single points in four functionals, in PySCF (17 atoms): 3,687 s on 16 vCPUs (AMD EPYC)."]}